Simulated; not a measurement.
{"formula": "NiAl2S4", "space_group": "Imma", "property": "orbital make-up of the electronic states", "method": {"name": "r²SCAN, with Löwdin's projections of the states", "program": "our DFT code", "known_error": "In our tests on 61 crystals, our DFT code and VASP agreed within 0.05 eV on a centre and 1 point on a share nine times in ten, but another choice of orbitals often changes a share by 10 to 60% of itself, and typically moves a centre by 0.1 eV, or by 0.3 for an early metal's d and 0.7 for a metal's p."}, "notes": ["Our DFT code projects the states on free atoms' orbitals, made orthogonal by Löwdin's method, and our own script averages over energy, so counts and shares are approximate.", "A shell's centre is the mean energy of the middle 80% of its filled states, over all its element's atoms, and its marks are the means around their 10% and 90% points. Its count includes its share of the bonds, so a formally empty shell has one too.", "Energies are from the valence-band top, and states are counted down to −12 eV, or −17 for Al 3p and S 3p. A shell may have gaps between its marks, so its centre is a mean and needn't be a level. Weight in a distant band can pull a mark far out, and the centre too.", "The shares of the highest filled and the lowest empty state are means over any states that are degenerate with them. Those within 0.3 eV can differ, since a flatter band nearby can outweigh that state.", "The rest of the states lies in shells that aren't named, such as most elements' outer s, or in no orbital, as between the atoms. Most metals' empty p shells aren't projected on, so their neighbours' counts and shares take in part of that weight.", "The remaining notes are on the crystal's structure and ground state.", "r²SCAN can choose the wrong magnetic order, or give one to a crystal that really has none."], "caution": "The crystal's structure or ground state is in some doubt; see the notes after the results.", "values": {"filled_shells": {"Ni 3d": {"electrons_per_atom": 8.4, "centre_eV": -2.81, "lower_mark_eV": -4.7, "upper_mark_eV": -1.1}, "Al 3p": {"electrons_per_atom": 1.7, "centre_eV": null, "lower_mark_eV": null, "upper_mark_eV": -2.0}, "S 3p": {"electrons_per_atom": 4.8, "centre_eV": -3.2, "lower_mark_eV": -6.0, "upper_mark_eV": -1.0}}, "shares_within_0.3_eV_of_the_valence_band_top_percent": {"S 3p": 59, "Ni 3d": 34, "Al 3p": 3, "the rest": 4}, "shares_within_0.3_eV_of_the_conduction_band_bottom_percent": {"Ni 3d": 71, "S 3p": 19, "Al 3p": 2, "the rest": 9}, "shares_of_the_highest_filled_state_percent": {"S 3p": 64, "Ni 3d": 32, "Al 3p": 1, "the rest": 2}, "shares_of_the_lowest_empty_state_percent": {"Ni 3d": 75, "S 3p": 11, "Al 3p": 3, "the rest": 10}}, "structure": {"cell": {"a": 6.957, "b": 7.23, "c": 9.727}, "sites": [["Ni", "4e", 0, 0.25, 0.6376], ["Al", "4a", 0, 0, 0], ["Al", "4c", 0.25, 0.25, 0.25], ["S", "8h", 0, 0.0236, 0.2467], ["S", "8i", 0.2345, 0.25, 0.0027]], "relaxed_in": "r²SCAN", "starting_structure": "a guess, made by putting other elements into another crystal's structure, and relaxing or resizing it with learned potentials"}, "ground_state": {"method": "r²SCAN", "program": "our DFT code", "energy_above_hull_meV_per_atom": 28, "magnetic_order": "antiferromagnetic", "kind_of_order_is_decided_in_this_method": false}, "notes_on_the_results": {"notes": ["Part of Al 3p lies far down, among the s bands, which pull its lower mark down to −13.7 eV, and can pull its centre too, which comes out at −7.30 eV, so neither is given as a value.", "The remaining notes are on the crystal's structure and ground state.", "The crystal's relaxation began in space group Fd-3m with 14 atoms in the primitive cell, and didn't keep that symmetry.", "The magnetic order is undecided, since the states that were compared may fill their orbitals differently.", "Without a U, the gap in r²SCAN of a compound with moments on an open d shell can be several times too narrow."]}, "run_times": {"this_property": ["Our DFT code, r²SCAN single point with density of states (28 atoms, 60 k-points, 384-point k-mesh for the density of states, spin-polarised): 55 s on 16 vCPUs (AMD EPYC)."]}}